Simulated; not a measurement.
{"material": "Pm-3m Cu₃Au(111) on P6₃/mmc WSe₂(0001)", "family": "metals on semiconductors and insulators", "design": {"substrate": "WSe2", "film": "Cu3Au", "fit": 1}, "method": "One abrupt interface between two stoichiometric slabs in vacuum, at 0 K, with the film strained to the substrate. Indices are on the axes of each space group's standard setting. Each crystal was relaxed beforehand in r²SCAN+rVV10 in VASP. The learned potential PET-MAD ranked its faces and endings, and with D3 chose the arrangement, and but for magnetic metals and some other magnets set the film's thinning and inner displacements and each slab's far face, which DFT holds as they are. r²SCAN+rVV10 in our DFT code (PAW, 480 eV, dipole correction) relaxed up to 6 Å on each side of the interface, and the same atoms of each slab alone, for up to three pairs of endings. The values are those of the pair with the highest work of separation less the cost of its two cuts, which is the potential's less what the bare slabs gain in DFT. Band edges are those of the unstrained bulk crystals in HSE06, plus any spin–orbit shift from r²SCAN in VASP, lined up by the atoms' potentials in each slab's middle, and followed to the interface along any field there.", "check_against_measurements": {"summary": "The barriers were compared with published measurements on 249 pairs, whatever face was measured and with a pair's two barriers related by its measured gap, and were 0.45 eV off for electrons and 0.53 for holes (root mean square), with the largest misses on wide gaps. Their differences between two substrates under one metal beat predicting none, though for electrons only narrowly without the gaps of over 5 eV, but those between two metals on one substrate didn't: they were 0.44 eV off against 0.38, though 70% of those measured at 0.2 eV or more had the right sign. The works were compared with those of 62 pairs, mostly from liquid drops on ceramics or glass and then raised by 28% (the median by which the solid metals' calculated surface energies exceed their liquids' measured surface tensions), and were 0.76 J/m² too high on average, most of all on nitrides, SiC and diamond, and their differences were worse than predicting none (1.04 against 0.54 J/m²). The dipole is unchecked. Where two metals' barriers were calculated to differ by 0.65 eV or more, the measured difference was typically a third of that, so a ranking of metals is the calculation's, and may not hold in real contacts. The 25 electron barriers that were calculated at 0.6 eV or less, with 1.5 eV or more for holes, were 0.5 eV too low on average. About a fifth of the library was added after this comparison: most of its magnets, ordered alloys and semimetals, every crystal of over 24 atoms, and those with Pr, Nd or a noble gas. Eleven electron barriers with those metals, seven of them Cr's, were then 0.77 eV off, or 0.43 without Cr on BN, which was 2.2 eV too low. Three more were stopped unfinished.", "properties": {"electron barrier": {"bar": "missed, with an error in a change of substrate of 0.63 eV, against a bar of 0.40 and 1.31 for predicting no change", "least_change_taken_as_resolved": "0.65 eV"}, "hole barrier": {"bar": "missed, with an error in a change of substrate of 0.80 eV, against a bar of 0.40 and 1.71 for predicting no change", "least_change_taken_as_resolved": "0.8 eV"}}, "failed": {"a barrier's change between two metals on one substrate": "an error of 0.44 eV, against a bar of 0.40 and 0.38 for predicting no change", "work of separation": "an error in a change of 1.04 J/m², against a bar of 0.45 and 0.54 for predicting no change"}}, "known_limit": "Against measurements of liquid metals on crystals with a gap, this method's works of separation did worse than predicting no change. They are those of ideal, clean faces, and can be many times the measured ones, above all on diamond, SiC and nitrides.", "warnings": ["Nothing tests how far the two crystals would react in time, or whether this interface could be grown. Other faces, endings or oxygen contents can give very different values."], "substrate": {"formula": "WSe2", "space_group": "P6_3/mmc", "lattice_lengths_A": [3.299, 3.299, 13.083], "face": "(0001)", "cells_in_the_ending": 1, "outer_planes_before_relaxing": "Se, W at 1.7 Å", "on_the_relaxed_bare_face": "each element's outermost atom lies at a depth of 0.0 Å for Se and 1.7 Å for W", "hse06_gap_eV": 1.42, "r2scan_rvv10_gap_without_spin_orbit_coupling_eV": 1.12, "spin_orbit_coupling_included": true, "bare_ionisation_energy_eV": 5.12, "bare_electron_affinity_eV": 3.7}, "film": {"formula": "Cu3Au", "space_group": "Pm-3m", "lattice_lengths_A": [3.726, 3.726, 3.726], "face": "(111)", "cells_in_the_ending": 1, "outer_planes_before_relaxing": "Cu₃Au, Cu₃Au at 2.2 Å", "on_the_relaxed_bare_face": "each element's outermost atom lies at a depth of 0.0 Å for Au and 0.1 Å for Cu", "note": "The lattice lengths are the unstrained crystal's, and the bare levels the strained film's.", "bare_work_function_eV": 5.15}, "fit": "3 cells of Cu₃Au(111) on 7 of WSe₂(0001), with [11-2] along [5-4-10], in 66.0 Å² and 156 atoms; the film is strained by −4.4% and −4.4% in the plane and +3.2% along its normal", "values": {"electron_barrier_eV": 0.51, "hole_barrier_eV": 0.91, "work_of_separation_J_per_m2": 0.65, "shortest_distance_across_A": 2.64, "interface_dipole_eV": 0.95}, "standard_errors": {}, "definitions": {"electron_barrier_eV": "The substrate's conduction edge less the Fermi level.", "hole_barrier_eV": "The Fermi level less the substrate's valence edge.", "work_of_separation_J_per_m2": "The energy to part the interface into two relaxed slabs, with the film still strained.", "shortest_distance_across_A": "The shortest distance between an atom of the substrate and one of the film.", "interface_dipole_eV": "How far joining raises the film's levels against the substrate's, from where a common vacuum level puts them."}, "search": ["the learned potential PET-MAD, with D3's dispersion, relaxed 32 placings, and has a work of separation of 0.91 J/m² for this one", "WSe₂ ends, before relaxing and in one cell of its face, in Se, W at 1.7 Å", "Cu₃Au ends, before relaxing and in one cell of its face, in Cu₃Au, Cu₃Au at 2.2 Å"], "other_endings": [], "bonding": "shortest distance across 2.64 Å (Cu–Se, the film's atom first); contacts within 1.17 times their covalent radii and 0.7 Å of both atoms' shortest: Cu–Se 4.5 per nm² at 2.64–2.74 Å, Au–Se 1.5 per nm² at 2.89 Å", "structure": {"cell_A": [[-1.65, 8.572, 0.0], [-6.599, -5.715, 0.0], [0.0, 0.0, 50.4]], "symbols": "Se W Se Se W Se Se W Se Se W Se Se W Se Se W Se Se W Se Se W Se Se W Se Se W Se Se W Se Se W Se Se W Se Se W Se Se W Se Se W Se Se W Se Se W Se Se W Se Se W Se Se W Se Se W Se Se W Se Se W Se Se W Se Se W Se Se W Se Se W Se Cu Cu Cu Au Cu Cu Cu Au Cu Cu Cu Au Cu Cu Cu Au Cu Cu Cu Au Cu Cu Cu Au Cu Cu Cu Au Cu Cu Cu Au Cu Cu Cu Au Cu Cu Cu Au Cu Cu Cu Au Cu Cu Cu Au Cu Cu Cu Au Cu Cu Cu Au Cu Cu Cu Au Cu Cu Cu Au Cu Cu Cu Au Cu Cu Cu Au", "substrate_atoms": 84, "positions_from_the_learned_potential_A": [[-3.29, -1.91, 6.71], [-4.95, -0.96, 8.37], [-3.3, -1.91, 10.03], [-4.95, -0.95, 13.35], [-3.3, -1.9, 15.01], [-4.95, -0.95, 16.68], [-3.3, -1.9, 19.89], [-4.95, -0.95, 21.56], [-3.3, -1.9, 23.22], [-4.94, -0.93, 26.53], [-3.29, -1.88, 28.19], [-4.94, -0.93, 29.85], [-4.94, 0.95, 6.71], [-6.59, 1.9, 8.37], [-4.95, 0.95, 10.03], [-6.6, 1.9, 13.35], [-4.95, 0.95, 15.01], [-6.6, 1.9, 16.68], [-4.95, 0.95, 19.89], [-6.6, 1.9, 21.56], [-4.95, 0.95, 23.22], [-6.6, 1.92, 26.52], [-4.95, 0.98, 28.2], [-6.61, 1.94, 29.83], [-1.64, 0.95, 6.71], [-3.3, 1.9, 8.37], [-1.65, 0.95, 10.03], [-3.3, 1.9, 13.35], [-1.65, 0.95, 15.01], [-3.3, 1.9, 16.68], [-1.65, 0.95, 19.89], [-3.3, 1.9, 21.56], [-1.65, 0.95, 23.22], [-3.3, 1.93, 26.53], [-1.65, 0.98, 28.19], [-3.3, 1.92, 29.85], [-3.29, 3.8, 6.71], [-4.95, 4.76, 8.37], [-3.3, 3.8, 10.03], [-4.95, 4.76, 13.35], [-3.3, 3.81, 15.01], [-4.95, 4.76, 16.68], [-3.3, 3.81, 19.89], [-4.95, 4.76, 21.56], [-3.3, 3.81, 23.22], [-4.94, 4.79, 26.52], [-3.29, 3.83, 28.2], [-4.96, 4.78, 29.83], [-6.59, 3.8, 6.71], [-6.59, -3.82, 8.37], [-6.59, 3.8, 10.03], [-6.6, -3.81, 13.35], [-6.6, 3.81, 15.01], [-6.6, -3.81, 16.68], [-6.6, 3.81, 19.89], [-6.6, -3.81, 21.56], [-6.6, 3.81, 23.22], [-6.6, -3.77, 26.52], [-6.6, 3.84, 28.17], [-6.6, -3.78, 29.82], [-6.59, -1.91, 6.71], [-1.65, 4.76, 8.37], [-6.59, -1.91, 10.03], [-1.65, 4.76, 13.35], [-6.6, -1.9, 15.01], [-1.65, 4.76, 16.68], [-6.6, -1.9, 19.89], [-1.65, 4.76, 21.56], [-6.6, -1.9, 23.22], [-1.65, 4.79, 26.53], [-6.6, -1.87, 28.2], [-1.65, 4.78, 29.86], [-1.64, 6.66, 6.71], [-1.65, -0.96, 8.37], [-1.65, 6.66, 10.03], [-1.65, -0.95, 13.35], [-1.65, 6.67, 15.01], [-1.65, -0.95, 16.68], [-1.65, 6.67, 19.89], [-1.65, -0.95, 21.56], [-1.65, 6.67, 23.22], [-1.65, -0.93, 26.52], [-1.65, 6.69, 28.2], [-1.65, -0.91, 29.85], [-5.26, 4.85, 43.51], [-6.12, -4.21, 43.52], [-6.09, 2.43, 43.52], [-1.97, 7.69, 43.69], [-3.07, 6.74, 41.36], [-7.21, 1.5, 41.36], [-0.6, 0.54, 41.36], [-6.38, 3.88, 41.32], [-7.48, 2.92, 39.14], [-5.0, 3.4, 39.14], [-5.0, -3.26, 39.14], [-4.18, 5.78, 39.14], [-5.27, 4.83, 36.96], [-6.11, -4.22, 36.96], [-6.1, 2.44, 36.96], [-1.98, 7.69, 36.93], [-3.08, 6.73, 34.72], [-7.19, 1.48, 34.77], [-0.61, 0.52, 34.7], [-6.38, 3.86, 34.79], [-7.48, 2.89, 32.58], [-4.97, 3.39, 32.61], [-5.0, -3.26, 32.63], [-0.86, 1.96, 32.51], [-6.91, 0.08, 43.51], [-2.82, 5.32, 43.52], [-1.15, 3.38, 43.52], [-3.62, 2.93, 43.69], [-4.72, 1.98, 41.36], [-2.26, 2.45, 41.36], [-3.9, 4.35, 41.36], [-1.43, 4.83, 41.32], [-2.53, 3.88, 39.14], [-6.65, -1.36, 39.14], [-1.7, 6.26, 39.14], [-5.83, 1.02, 39.14], [-6.92, 0.07, 36.96], [-2.81, 5.31, 36.96], [-1.15, 3.39, 36.96], [-3.62, 2.92, 36.93], [-4.72, 1.96, 34.73], [-2.26, 2.44, 34.68], [-3.9, 4.36, 34.75], [-1.43, 4.82, 34.81], [-2.52, 3.87, 32.56], [-6.63, -1.38, 32.63], [-1.7, 6.26, 32.61], [-4.18, 5.77, 32.54], [-1.96, 1.04, 43.51], [-4.47, 0.55, 43.52], [-2.8, -1.38, 43.52], [-5.27, -1.84, 43.69], [-6.37, -2.78, 41.36], [-3.91, -2.31, 41.36], [-5.55, -0.42, 41.36], [-3.08, 0.07, 41.32], [-4.18, -0.89, 39.14], [-1.7, -0.41, 39.14], [-3.35, 1.5, 39.14], [-0.88, 1.97, 39.14], [-1.98, 1.01, 36.89], [-4.44, 0.54, 36.91], [-2.8, -1.35, 36.91], [-5.27, -1.84, 36.94], [-6.39, -2.81, 34.76], [-3.91, -2.31, 34.73], [-5.55, -0.42, 34.74], [-3.08, 0.06, 34.64], [-4.21, -0.92, 32.43], [-1.67, -0.43, 32.42], [-3.35, 1.53, 32.41], [-5.82, 1.01, 32.55]], "relaxed_positions_A": [[-3.29, -1.91, 6.71], [-4.95, -0.96, 8.37], [-3.3, -1.91, 10.03], [-4.95, -0.95, 13.35], [-3.3, -1.9, 15.01], [-4.95, -0.95, 16.68], [-3.3, -1.9, 19.89], [-4.95, -0.95, 21.56], [-3.3, -1.9, 23.22], [-4.94, -0.94, 26.45], [-3.29, -1.89, 28.11], [-4.92, -0.94, 29.79], [-4.94, 0.95, 6.71], [-6.59, 1.9, 8.37], [-4.95, 0.95, 10.03], [-6.6, 1.9, 13.35], [-4.95, 0.95, 15.01], [-6.6, 1.9, 16.68], [-4.95, 0.95, 19.89], [-6.6, 1.9, 21.56], [-4.95, 0.95, 23.22], [-6.6, 1.91, 26.44], [-4.95, 0.97, 28.11], [-6.59, 1.93, 29.77], [-1.64, 0.95, 6.71], [-3.3, 1.9, 8.37], [-1.65, 0.95, 10.03], [-3.3, 1.9, 13.35], [-1.65, 0.95, 15.01], [-3.3, 1.9, 16.68], [-1.65, 0.95, 19.89], [-3.3, 1.9, 21.56], [-1.65, 0.95, 23.22], [-3.3, 1.93, 26.44], [-1.65, 0.97, 28.1], [-3.3, 1.91, 29.79], [-3.29, 3.8, 6.71], [-4.95, 4.76, 8.37], [-3.3, 3.8, 10.03], [-4.95, 4.76, 13.35], [-3.3, 3.81, 15.01], [-4.95, 4.76, 16.68], [-3.3, 3.81, 19.89], [-4.95, 4.76, 21.56], [-3.3, 3.81, 23.22], [-4.93, 4.78, 26.44], [-3.29, 3.82, 28.12], [-4.95, 4.78, 29.77], [-6.59, 3.8, 6.71], [-6.59, -3.82, 8.37], [-6.59, 3.8, 10.03], [-6.6, -3.81, 13.35], [-6.6, 3.81, 15.01], [-6.6, -3.81, 16.68], [-6.6, 3.81, 19.89], [-6.6, -3.81, 21.56], [-6.6, 3.81, 23.22], [-6.59, -3.78, 26.44], [-6.59, 3.83, 28.09], [-6.59, -3.79, 29.76], [-6.59, -1.91, 6.71], [-1.65, 4.76, 8.37], [-6.59, -1.91, 10.03], [-1.65, 4.76, 13.35], [-6.6, -1.9, 15.01], [-1.65, 4.76, 16.68], [-6.6, -1.9, 19.89], [-1.65, 4.76, 21.56], [-6.6, -1.9, 23.22], [-1.64, 4.78, 26.46], [-6.59, -1.88, 28.12], [-1.64, 4.78, 29.81], [-1.64, 6.66, 6.71], [-1.65, -0.96, 8.37], [-1.65, 6.66, 10.03], [-1.65, -0.95, 13.35], [-1.65, 6.67, 15.01], [-1.65, -0.95, 16.68], [-1.65, 6.67, 19.89], [-1.65, -0.95, 21.56], [-1.65, 6.67, 23.22], [-1.64, -0.94, 26.44], [-1.65, 6.69, 28.12], [-1.65, -0.91, 29.79], [-5.24, 4.83, 43.6], [-6.11, -4.22, 43.6], [-6.08, 2.41, 43.6], [-1.96, 7.67, 43.77], [-3.05, 6.73, 41.44], [-7.2, 1.49, 41.44], [-0.59, 0.52, 41.44], [-6.36, 3.86, 41.4], [-7.46, 2.91, 39.22], [-4.98, 3.39, 39.22], [-4.99, -3.28, 39.22], [-4.16, 5.77, 39.22], [-5.26, 4.82, 37.01], [-6.1, -4.23, 37.02], [-6.09, 2.43, 37.01], [-1.97, 7.68, 37.0], [-3.08, 6.73, 34.78], [-7.19, 1.48, 34.82], [-0.61, 0.52, 34.75], [-6.38, 3.86, 34.83], [-7.52, 2.9, 32.65], [-5.0, 3.4, 32.64], [-5.03, -3.25, 32.66], [-0.89, 1.97, 32.51], [-6.89, 0.07, 43.6], [-2.81, 5.3, 43.6], [-1.13, 3.36, 43.6], [-3.61, 2.91, 43.77], [-4.7, 1.96, 41.44], [-2.25, 2.44, 41.44], [-3.89, 4.33, 41.44], [-1.41, 4.82, 41.4], [-2.51, 3.86, 39.22], [-6.63, -1.38, 39.22], [-1.69, 6.25, 39.22], [-5.81, 1.01, 39.22], [-6.91, 0.06, 37.03], [-2.8, 5.3, 37.03], [-1.15, 3.38, 37.02], [-3.62, 2.91, 36.99], [-4.71, 1.96, 34.75], [-2.26, 2.43, 34.74], [-3.9, 4.35, 34.79], [-1.43, 4.82, 34.86], [-2.55, 3.88, 32.62], [-6.66, -1.36, 32.66], [-1.73, 6.27, 32.67], [-4.21, 5.77, 32.55], [-1.94, 1.02, 43.6], [-4.46, 0.54, 43.6], [-2.78, -1.4, 43.6], [-5.26, -1.85, 43.77], [-6.35, -2.8, 41.44], [-3.9, -2.32, 41.44], [-5.54, -0.43, 41.44], [-3.06, 0.05, 41.4], [-4.16, -0.9, 39.22], [-1.69, -0.42, 39.22], [-3.34, 1.48, 39.22], [-0.86, 1.96, 39.22], [-1.97, 1.01, 36.95], [-4.43, 0.53, 36.95], [-2.8, -1.36, 36.96], [-5.27, -1.85, 37.0], [-6.39, -2.81, 34.8], [-3.91, -2.32, 34.77], [-5.54, -0.42, 34.77], [-3.07, 0.06, 34.66], [-4.24, -0.9, 32.44], [-1.71, -0.43, 32.41], [-3.38, 1.53, 32.4], [-5.86, 1.02, 32.55]], "largest_force_eV_per_A": 0.02}, "run_times": ["structure search with the learned potential PET-MAD and D3 (156 atoms): 315 s on 16 vCPUs (AMD EPYC).", "r²SCAN+rVV10 potentials and edges of a bulk crystal in our DFT code (6 atoms): 6 s on 16 vCPUs (AMD EPYC).", "HSE06 band edges of a bulk crystal in our DFT code (6 atoms): 15 s on 16 vCPUs (AMD EPYC).", "r²SCAN+rVV10 relaxation of a slab in our DFT code, 3 runs (72 to 156 atoms): 36 to 562 s each on 16 vCPUs (AMD EPYC).", "r²SCAN+rVV10 single point of a slab in our DFT code, 3 runs (72 to 156 atoms): 111 to 1,029 s each on 16 vCPUs (AMD EPYC)."]}